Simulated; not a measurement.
{"formula": "Fr2SbF8", "space_group": "C2/m", "property": "effective masses", "method": {"name": "r²SCAN without spin–orbit coupling or phonons, as the bare bands' conductivity masses, averaged over each edge's carriers at 300 K", "program": "The DFT code and BoltzTraP2 26.3.1"}, "notes": ["A carrier's mass is the harmonic mean over directions.", "The distance to the next band is the least at one k-point, among the states within 0.1 eV of the edge.", "A density-of-states mass is that of one band with both spins which would hold as many carriers.", "The moments are held in their order, which a real crystal may have lost at 300 K. Another order, even of nearly the same energy, can halve or double a heavy mass.", "Values are capped at 50 mₑ. A heavier mass is only rough, and the interpolation's noise can make it far too light.", "Coordinates of k are in the reciprocal axes of the conventional cell.", "The remaining notes are on the crystal's structure and ground state.", "Nearly all the compounds of Fr from which the hull is built are copies of like elements' compounds, so a missing competing phase is likelier than usual.", "Where the moments lie on non-metals, the gap in r²SCAN can be far narrower than a hybrid functional's.", "r²SCAN can choose the wrong magnetic order, or give one to a crystal that really has none."], "caution": "Some of these results are doubtful; see the notes after them.", "values": {"electron_mass_mₑ": "over 50", "electron_masses_by_direction_mₑ": {"along c": 26, "normal to the bc plane": "over 50", "along b": "over 50"}, "electron_density_of_states_mass_mₑ": 16, "effective_density_of_conduction_states_at_300_K_per_cm3": 1.6e+21, "conduction_bottom_at": "zone-boundary point k = (0.5, 0.5, 0)", "distance_to_the_next_conduction_band_of_its_spin_eV": 2.35, "distance_to_the_conduction_bottom_of_the_other_spin_eV": 2.35, "hole_mass_mₑ": "over 50", "hole_masses_by_direction_mₑ": {"along c": "over 50", "along b": "over 50", "normal to the bc plane": "over 50"}, "hole_density_of_states_mass_mₑ": 21, "effective_density_of_valence_states_at_300_K_per_cm3": 2.4e+21, "valence_top_at": "Γ", "distance_to_the_next_valence_band_of_its_spin_eV": 0.08, "distance_to_the_valence_top_of_the_other_spin_eV": 0.31}, "structure": {"cell": {"a": 12.534, "b": 8.82, "c": 5.33, "beta": 112.41}, "sites": [["Fr", "4i", 0.3247, 0, 0.7117], ["Sb", "2a", 0, 0, 0], ["F", "4i", 0.0887, 0, 0.7827], ["F", "4i", 0.4403, 0, 0.3136], ["F", "8j", 0.0994, 0.1515, 0.2222]], "relaxed_in": "r²SCAN", "starting_structure": "a guess, made by putting other elements into another crystal's structure, with its cell estimated from like compounds, by learned potentials and a fit to DFT's volumes"}, "ground_state": {"method": "r²SCAN", "program": "dft", "energy_above_hull_meV_per_atom": 45, "magnetic_order": "ferromagnetic", "kind_of_order_is_decided_in_this_method": false}, "notes_on_the_results": {"notes": ["The conduction band comes within 0.02 eV of its bottom at the zone-boundary point k = (1, 0, 0) too.", "Electrons, whose edge lies at the zone-boundary point k = (0.5, 0.5, 0): 26.4 mₑ along c, 2400 normal to the bc plane and 9600 along b, with a harmonic mean of 78. Their band comes within 0.02 eV of that edge at the zone-boundary point k = (1, 0, 0), where the gap counts as direct. Their density-of-states mass, that of one band with both spins which would hold as many carriers as all their valleys do, is 16.2 mₑ. At the edge's own wavevector, the next band of its spin lies 2.75 eV higher. Among the states within 0.1 eV of the edge, that vertical distance falls to about 2.35 eV. The other spin's edge lies about 2.35 eV higher.", "The valence band comes within 0.02 eV of its top at the zone-boundary point k = (1, 0, 0) too.", "Holes, whose edge lies at Γ: 80 mₑ along c, 20000 along b and 27000 normal to the bc plane, with a harmonic mean of 240. Their band comes within 0.02 eV of that edge at the zone-boundary point k = (1, 0, 0), where the gap counts as direct. Their density-of-states mass, that of one band with both spins which would hold as many carriers as all their valleys do, is 21.0 mₑ. At the edge's own wavevector, the next band of its spin lies 0.09 eV lower. Among the states within 0.1 eV of the edge, that vertical distance falls to about 0.08 eV. The other spin's edge lies about 0.31 eV lower.", "HSE06 puts the valence top at zone-boundary point k = (0.5, 0.5, 0), so the holes' masses may differ from these.", "The gap of these bands, 2.43 eV, is well under HSE06's, 4.22, so their edges may be other states than the real ones, or have other shapes.", "The remaining notes are on the crystal's structure and ground state.", "The magnetic order is undecided, since the lowest states are too close to rank with confidence."], "on_the_method": {"known_error": "We have no test on magnets or on bands as narrow as its electrons' and holes', whose masses depend strongly on the functional, and whose real carriers often hop as small polarons."}}, "run_times": {"this_property": ["r²SCAN single point with band energies, 5 runs (11 atoms, 144 k-points, spin-polarised): from 19 s (bands at 1 k-point) to 71 s (bands at 320 k-points) on 16 vCPUs, summing to 3.1 min.", "BoltzTraP2, band interpolation and Boltzmann transport (11 atoms, 5 bands, 172 irreducible k-points): 4 s on 4 vCPUs (AMD EPYC).", "Together these used 50 vCPU-minutes."]}}